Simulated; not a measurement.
{"material": "P6₃mc CdS(10-10) on Pnma SrY₂O₄(100)", "family": "junctions of semiconductors and insulators", "design": {"substrate": "SrY2O4", "film": "CdS", "fit": 1}, "method": "One abrupt interface between two stoichiometric slabs in vacuum, at 0 K, with the film strained to the substrate. Indices are on the axes of each space group's standard setting. Each crystal was relaxed beforehand in r²SCAN+rVV10 in VASP. The learned potential PET-MAD ranked its faces and endings, and with D3 chose the arrangement, and but for magnetic metals and some other magnets set the film's thinning and inner displacements and each slab's far face, which DFT holds as they are. r²SCAN+rVV10 in our DFT code (PAW, 480 eV, dipole correction) relaxed up to 6 Å on each side of the interface, and the same atoms of each slab alone, for up to three pairs of endings. The values are those of the pair with the highest work of separation less the cost of its two cuts, which is the potential's less what the bare slabs gain in DFT. Band edges are those of the unstrained bulk crystals in HSE06, plus any spin–orbit shift from r²SCAN in VASP, lined up by the atoms' potentials in each slab's middle, and followed to the interface along any field there.", "check_against_measurements": {"summary": "The valence offsets were compared with published measurements on 103 pairs, whatever face was measured, and the conduction offsets on 40, many of them derived from measured gaps. They were 0.91 and 0.93 eV off (root mean square). Half of the valence offsets were within 0.38 eV, but 19 missed by over 1 eV, and the worst by 3.9 eV. Sorted afterwards, those with a face that is said to be made neutral by a partly filled plane, or with a warning of a field, did no better than predicting no change, and those with a gap of over 6 eV were about 1.2 eV off. The work and the dipole are unchecked. About a fifth of the library was added after this comparison: most of its magnets, ordered alloys and semimetals, every crystal of over 24 atoms, and those with Pr, Nd or a noble gas.", "properties": {"valence offset": {"bar": "missed, with a mean error in a change of 0.92 eV, against a bar of 0.35 and 1.76 for predicting no change", "least_change_taken_as_resolved": "0.95 eV"}, "conduction offset": {"bar": "missed, with a mean error in a change of 0.70 eV, against a bar of 0.35 and 1.42 for predicting no change", "least_change_taken_as_resolved": "0.95 eV"}}}, "warnings": ["Only those faces of SrY₂O₄ that have small cells were tried, so it may have one of lower energy.", "Nothing tests how far the two crystals would react in time, or whether this interface could be grown. Other faces, endings or oxygen contents can give very different values."], "caution": "Some of these results are doubtful; see the notes after them.", "substrate": {"formula": "SrY2O4", "space_group": "Pnma", "lattice_lengths_A": [10.03, 3.404, 11.889], "face": "(100)", "cells_in_the_ending": 1, "outer_planes_before_relaxing": "Sr, O at 0.4 Å, O at 1.2 Å, Y₂O at 1.7 Å (the cut goes through a plane of Sr₂, and leaves it partly filled, with Sr)", "on_the_relaxed_bare_face": "each element's outermost atom lies at a depth of 0.0 Å for Sr, 0.2 Å for O and 1.4 Å for Y", "hse06_gap_eV": 5.3, "r2scan_rvv10_gap_without_spin_orbit_coupling_eV": 4.25, "spin_orbit_coupling_included": true, "bare_ionisation_energy_eV": 5.04, "bare_electron_affinity_eV": -0.26}, "film": {"formula": "CdS", "space_group": "P6_3mc", "lattice_lengths_A": [4.149, 4.149, 6.761], "face": "(10-10)", "cells_in_the_ending": 1, "outer_planes_before_relaxing": "CdS, CdS at 1.2 Å", "on_the_relaxed_bare_face": "each element's outermost atom lies at a depth of 0.0 Å for S and 0.8 Å for Cd", "note": "The lattice lengths are the unstrained crystal's, and the bare levels the strained film's.", "hse06_gap_eV": 2.19, "r2scan_rvv10_gap_without_spin_orbit_coupling_eV": 1.59, "spin_orbit_coupling_included": true, "bare_ionisation_energy_eV": 6.76, "bare_electron_affinity_eV": 4.57}, "fit": "3 cells of CdS(10-10) on 2 of SrY₂O₄(100), with [0001] along [010], in 80.9 Å² and 184 atoms; the film is strained by +0.7% and −4.5% in the plane and +2.4% along its normal", "values": {"valence_offset_eV": -0.42, "conduction_offset_eV": -3.53, "work_of_separation_J_per_m2": 0.53, "shortest_distance_across_A": 2.15, "interface_dipole_eV": 1.3, "alignment": "staggered (type II), with the lower conduction edge in CdS and the higher valence edge in SrY₂O₄"}, "standard_errors": {}, "definitions": {"valence_offset_eV": "The film's valence edge less the substrate's.", "conduction_offset_eV": "The film's conduction edge less the substrate's.", "work_of_separation_J_per_m2": "The energy to part the interface into two relaxed slabs, with the film still strained.", "shortest_distance_across_A": "The shortest distance between an atom of the substrate and one of the film.", "interface_dipole_eV": "How far joining raises the film's levels against the substrate's, from where a common vacuum level puts them."}, "search": ["the learned potential PET-MAD, with D3's dispersion, relaxed 32 placings, and has a work of separation of 0.67 J/m² for this one", "SrY₂O₄ ends, before relaxing and in one cell of its face, in Sr, O at 0.4 Å, O at 1.2 Å, Y₂O at 1.7 Å (the cut goes through a plane of Sr₂, and leaves it partly filled, with Sr)", "CdS ends, before relaxing and in one cell of its face, in CdS, CdS at 1.2 Å"], "other_endings": [], "bonding": "shortest distance across 2.15 Å (Cd–O, the film's atom first); contacts within 1.17 times their covalent radii and 0.7 Å of both atoms' shortest: Cd–O 1.2 per nm² at 2.15 Å, S–Sr 2.5 per nm² at 2.88–3.34 Å, Cd–Sr 2.5 per nm² at 3.57–3.85 Å", "structure": {"cell_A": [[6.808, 0.0, 0.0], [0.0, 11.888, 0.0], [0.0, 0.0, 56.0]], "symbols": "Sr O O Y Y O O O O Y Y O O Sr Sr O O Y Y O O O O Y Y O O Sr Sr O O Y Y O O O O Y Y O O Sr Sr O O Y Y O O O O Y Y O O Sr Sr O O Y Y O O O O Y Y O O Sr Sr O O Y Y O O O O Y Y O O Sr Sr O O Y Y O O O O Y Y O O Sr Sr O O Y Y O O O O Y Y O O Sr Cd S Cd S Cd S Cd S Cd S Cd S Cd S Cd S Cd S Cd S Cd S Cd S Cd S Cd S Cd S Cd S Cd S Cd S Cd S Cd S Cd S Cd S Cd S Cd S Cd S Cd S Cd S Cd S Cd S Cd S Cd S Cd S Cd S Cd S Cd S Cd S", "substrate_atoms": 112, "positions_from_the_learned_potential_A": [[2.56, 1.92, 7.31], [0.85, 3.63, 7.55], [0.85, 0.22, 8.22], [2.55, 4.66, 8.77], [2.55, 10.6, 8.94], [2.55, 6.8, 8.93], [0.85, 9.46, 9.55], [2.55, 2.53, 9.75], [0.85, 4.97, 10.35], [0.85, 1.36, 10.41], [0.85, 7.28, 10.21], [2.55, 11.65, 10.82], [2.55, 8.06, 11.73], [0.85, 10.02, 12.1], [2.55, 4.23, 12.09], [0.85, 2.06, 12.49], [0.85, 5.71, 13.34], [2.55, 1.33, 13.83], [2.55, 7.26, 13.84], [2.55, 10.97, 13.86], [0.85, 8.52, 14.46], [2.55, 3.37, 14.76], [0.85, 0.92, 15.36], [0.85, 4.63, 15.38], [0.85, 10.56, 15.39], [2.55, 6.18, 15.88], [2.55, 9.8, 16.73], [0.85, 7.73, 17.1], [2.55, 1.78, 17.14], [0.85, 3.86, 17.5], [0.85, 0.23, 18.36], [2.55, 4.62, 18.85], [2.55, 10.57, 18.85], [2.55, 6.87, 18.88], [0.85, 9.32, 19.48], [2.55, 2.57, 19.78], [0.85, 5.02, 20.38], [0.85, 1.31, 20.4], [0.85, 7.27, 20.4], [2.55, 11.66, 20.89], [2.55, 8.0, 21.72], [0.86, 10.16, 22.16], [2.54, 4.08, 22.16], [0.86, 2.12, 22.51], [0.85, 5.7, 23.46], [2.56, 1.36, 24.05], [2.56, 7.25, 23.8], [2.53, 10.95, 23.9], [0.91, 8.53, 24.41], [2.55, 3.52, 24.73], [0.84, 0.9, 25.33], [0.83, 4.63, 25.41], [0.8, 10.66, 25.45], [2.6, 6.2, 26.02], [2.6, 9.79, 26.81], [0.91, 7.88, 26.81], [5.96, 1.92, 7.31], [4.26, 3.63, 7.55], [4.25, 0.22, 8.22], [5.96, 4.66, 8.77], [5.96, 10.6, 8.94], [5.96, 6.8, 8.93], [4.26, 9.46, 9.55], [5.96, 2.53, 9.75], [4.25, 4.97, 10.35], [4.26, 1.36, 10.41], [4.26, 7.28, 10.21], [5.96, 11.65, 10.82], [5.96, 8.06, 11.73], [4.25, 10.02, 12.1], [5.96, 4.23, 12.09], [4.25, 2.06, 12.49], [4.25, 5.71, 13.34], [5.96, 1.33, 13.83], [5.96, 7.26, 13.84], [5.96, 10.97, 13.86], [4.25, 8.52, 14.46], [5.96, 3.37, 14.76], [4.25, 0.92, 15.36], [4.25, 4.63, 15.38], [4.25, 10.56, 15.39], [5.96, 6.18, 15.88], [5.96, 9.8, 16.73], [4.25, 7.73, 17.1], [5.96, 1.78, 17.14], [4.25, 3.86, 17.5], [4.25, 0.23, 18.36], [5.96, 4.62, 18.85], [5.96, 10.57, 18.85], [5.96, 6.87, 18.88], [4.25, 9.32, 19.48], [5.96, 2.57, 19.78], [4.25, 5.02, 20.38], [4.25, 1.31, 20.4], [4.25, 7.27, 20.4], [5.96, 11.66, 20.89], [5.96, 8.0, 21.74], [4.24, 10.16, 22.13], [5.96, 4.12, 22.17], [4.24, 2.12, 22.51], [4.26, 5.7, 23.41], [5.95, 1.36, 24.02], [5.96, 7.34, 23.87], [5.97, 10.95, 23.86], [4.2, 8.51, 24.4], [5.96, 3.53, 24.67], [4.26, 0.86, 25.33], [4.27, 4.68, 25.32], [4.27, 10.57, 25.39], [5.95, 6.2, 25.93], [5.92, 9.48, 26.47], [4.36, 7.8, 27.09], [5.61, 3.19, 47.86], [3.36, 3.19, 48.69], [2.68, 1.21, 47.33], [0.11, 1.21, 47.13], [6.06, 5.17, 44.73], [3.54, 5.17, 44.89], [2.73, 3.19, 43.54], [0.19, 3.19, 43.51], [6.13, 3.19, 41.13], [3.6, 3.2, 41.16], [2.73, 1.21, 39.86], [0.19, 1.21, 39.83], [6.13, 5.17, 37.45], [3.6, 5.18, 37.49], [2.73, 3.19, 36.18], [0.19, 3.19, 36.15], [6.13, 3.19, 33.77], [3.6, 3.2, 33.81], [2.68, 1.2, 32.48], [0.13, 1.24, 32.36], [5.93, 4.93, 30.16], [3.39, 4.98, 30.15], [2.13, 2.96, 29.3], [6.72, 3.34, 28.39], [5.61, 7.16, 47.86], [3.36, 7.16, 48.69], [2.68, 5.17, 47.33], [0.11, 5.18, 47.13], [6.06, 9.14, 44.73], [3.54, 9.14, 44.89], [2.73, 7.15, 43.54], [0.19, 7.16, 43.51], [6.13, 7.15, 41.13], [3.6, 7.16, 41.16], [2.73, 5.17, 39.86], [0.19, 5.18, 39.83], [6.13, 9.13, 37.45], [3.6, 9.14, 37.49], [2.73, 7.15, 36.18], [0.19, 7.16, 36.15], [6.13, 7.15, 33.77], [3.6, 7.16, 33.81], [2.68, 5.14, 32.64], [0.15, 5.16, 32.46], [6.07, 9.54, 30.21], [3.5, 9.1, 30.14], [2.08, 7.07, 30.09], [6.59, 7.2, 29.33], [5.61, 11.12, 47.86], [3.36, 11.12, 48.69], [2.68, 9.14, 47.33], [0.11, 9.14, 47.13], [6.06, 1.21, 44.73], [3.54, 1.21, 44.89], [2.73, 11.12, 43.54], [0.19, 11.12, 43.51], [6.13, 11.11, 41.13], [3.6, 11.12, 41.16], [2.73, 9.13, 39.86], [0.19, 9.14, 39.83], [6.13, 1.2, 37.45], [3.6, 1.22, 37.49], [2.73, 11.12, 36.18], [0.19, 11.12, 36.15], [6.13, 11.11, 33.77], [3.6, 11.12, 33.81], [2.72, 9.18, 32.58], [0.19, 9.15, 32.51], [6.03, 1.37, 29.93], [3.48, 1.05, 30.01], [2.48, 10.96, 28.68], [6.81, 11.3, 28.69]], "relaxed_positions_A": [[2.56, 1.92, 7.31], [0.85, 3.63, 7.55], [0.85, 0.22, 8.22], [2.55, 4.66, 8.77], [2.55, 10.6, 8.94], [2.55, 6.8, 8.93], [0.85, 9.46, 9.55], [2.55, 2.53, 9.75], [0.85, 4.97, 10.35], [0.85, 1.36, 10.41], [0.85, 7.28, 10.21], [2.55, 11.65, 10.82], [2.55, 8.06, 11.73], [0.85, 10.02, 12.1], [2.55, 4.23, 12.09], [0.85, 2.06, 12.49], [0.85, 5.71, 13.34], [2.55, 1.33, 13.83], [2.55, 7.26, 13.84], [2.55, 10.97, 13.86], [0.85, 8.52, 14.46], [2.55, 3.37, 14.76], [0.85, 0.92, 15.36], [0.85, 4.63, 15.38], [0.85, 10.56, 15.39], [2.55, 6.18, 15.88], [2.55, 9.8, 16.73], [0.85, 7.73, 17.1], [2.55, 1.78, 17.14], [0.85, 3.86, 17.5], [0.85, 0.23, 18.36], [2.55, 4.62, 18.85], [2.55, 10.57, 18.85], [2.55, 6.87, 18.88], [0.85, 9.32, 19.48], [2.55, 2.57, 19.78], [0.85, 5.02, 20.38], [0.85, 1.31, 20.4], [0.85, 7.27, 20.4], [2.55, 11.66, 20.89], [2.56, 8.02, 21.74], [0.86, 10.16, 22.11], [2.55, 4.06, 22.13], [0.86, 2.12, 22.52], [0.85, 5.7, 23.44], [2.56, 1.35, 24.04], [2.56, 7.25, 23.79], [2.55, 10.93, 23.9], [0.91, 8.51, 24.43], [2.56, 3.51, 24.74], [0.85, 0.88, 25.33], [0.84, 4.64, 25.36], [0.81, 10.64, 25.4], [2.59, 6.18, 26.03], [2.6, 9.8, 26.85], [0.9, 7.85, 26.79], [5.96, 1.92, 7.31], [4.26, 3.63, 7.55], [4.25, 0.22, 8.22], [5.96, 4.66, 8.77], [5.96, 10.6, 8.94], [5.96, 6.8, 8.93], [4.26, 9.46, 9.55], [5.96, 2.53, 9.75], [4.25, 4.97, 10.35], [4.26, 1.36, 10.41], [4.26, 7.28, 10.21], [5.96, 11.65, 10.82], [5.96, 8.06, 11.73], [4.25, 10.02, 12.1], [5.96, 4.23, 12.09], [4.25, 2.06, 12.49], [4.25, 5.71, 13.34], [5.96, 1.33, 13.83], [5.96, 7.26, 13.84], [5.96, 10.97, 13.86], [4.25, 8.52, 14.46], [5.96, 3.37, 14.76], [4.25, 0.92, 15.36], [4.25, 4.63, 15.38], [4.25, 10.56, 15.39], [5.96, 6.18, 15.88], [5.96, 9.8, 16.73], [4.25, 7.73, 17.1], [5.96, 1.78, 17.14], [4.25, 3.86, 17.5], [4.25, 0.23, 18.36], [5.96, 4.62, 18.85], [5.96, 10.57, 18.85], [5.96, 6.87, 18.88], [4.25, 9.32, 19.48], [5.96, 2.57, 19.78], [4.25, 5.02, 20.38], [4.25, 1.31, 20.4], [4.25, 7.27, 20.4], [5.96, 11.66, 20.89], [5.95, 8.02, 21.75], [4.25, 10.17, 22.09], [5.96, 4.09, 22.13], [4.25, 2.12, 22.53], [4.27, 5.7, 23.4], [5.95, 1.37, 24.03], [5.96, 7.31, 23.84], [5.96, 10.94, 23.86], [4.21, 8.46, 24.5], [5.96, 3.52, 24.68], [4.26, 0.86, 25.34], [4.27, 4.67, 25.3], [4.28, 10.59, 25.38], [5.96, 6.2, 25.94], [5.95, 9.53, 26.52], [4.37, 7.81, 26.99], [5.54, 3.17, 47.97], [3.29, 3.17, 48.79], [2.61, 1.19, 47.44], [0.04, 1.19, 47.23], [5.99, 5.15, 44.84], [3.47, 5.15, 44.99], [2.66, 3.17, 43.65], [0.12, 3.17, 43.61], [6.06, 3.16, 41.24], [3.52, 3.17, 41.27], [2.66, 1.18, 39.97], [0.12, 1.19, 39.93], [6.06, 5.14, 37.56], [3.52, 5.15, 37.59], [2.66, 3.17, 36.29], [0.12, 3.17, 36.26], [6.06, 3.16, 33.88], [3.52, 3.17, 33.91], [2.62, 1.17, 32.55], [0.07, 1.22, 32.5], [5.95, 4.95, 30.24], [3.4, 4.91, 30.25], [2.13, 2.89, 29.32], [6.7, 3.32, 28.52], [5.54, 7.13, 47.97], [3.29, 7.13, 48.79], [2.61, 5.15, 47.44], [0.04, 5.15, 47.23], [5.99, 9.11, 44.84], [3.47, 9.11, 44.99], [2.66, 7.13, 43.65], [0.12, 7.13, 43.61], [6.06, 7.12, 41.24], [3.52, 7.14, 41.27], [2.66, 5.15, 39.97], [0.12, 5.15, 39.93], [6.06, 9.11, 37.56], [3.52, 9.12, 37.59], [2.66, 7.13, 36.29], [0.12, 7.13, 36.26], [6.06, 7.12, 33.88], [3.52, 7.14, 33.91], [2.63, 5.13, 32.7], [0.1, 5.13, 32.59], [6.05, 9.48, 30.28], [3.48, 9.08, 30.24], [2.15, 7.01, 30.03], [6.63, 7.18, 29.38], [5.54, 11.09, 47.97], [3.29, 11.09, 48.79], [2.61, 9.11, 47.44], [0.04, 9.11, 47.23], [5.99, 1.19, 44.84], [3.47, 1.19, 44.99], [2.66, 11.09, 43.65], [0.12, 11.1, 43.61], [6.06, 11.09, 41.24], [3.52, 11.1, 41.27], [2.66, 9.11, 39.97], [0.12, 9.11, 39.93], [6.06, 1.18, 37.56], [3.52, 1.19, 37.59], [2.66, 11.09, 36.29], [0.12, 11.1, 36.26], [6.06, 11.09, 33.88], [3.52, 11.1, 33.91], [2.65, 9.16, 32.64], [0.13, 9.12, 32.64], [5.99, 1.36, 30.03], [3.45, 1.0, 30.13], [2.46, 10.92, 28.68], [6.79, 11.28, 28.83]], "largest_force_eV_per_A": 0.056}, "notes_on_the_results": {"warnings": ["SrY₂O₄'s bare levels, and so the dipole, are those of its partly filled plane, and may be far from a real surface's. So may the line-up, where the crystals hardly bond.", "The joined cell has rearranged, moving an atom of Cd in CdS by 1.2 Å, and another search could end elsewhere."]}, "run_times": ["structure search with the learned potential PET-MAD and D3 (184 atoms): 242 s on 16 vCPUs (AMD EPYC).", "r²SCAN+rVV10 potentials and edges of a bulk crystal in our DFT code, 2 runs (4 to 28 atoms): 5 to 9 s each on 16 vCPUs (AMD EPYC, Intel Xeon).", "HSE06 band edges of a bulk crystal in our DFT code (28 atoms): 7 s on 60 vCPUs (AMD EPYC).", "HSE06 band edges of a bulk crystal in our DFT code (4 atoms): 23 s on 16 vCPUs (Intel Xeon).", "r²SCAN+rVV10 relaxation of a slab in our DFT code, 3 runs (72 to 184 atoms): 100 to 3,825 s each on 16 vCPUs (AMD EPYC, Intel Xeon).", "r²SCAN+rVV10 single point of a slab in our DFT code, 3 runs (72 to 184 atoms): 49 to 607 s each on 16 vCPUs (Intel Xeon)."]}